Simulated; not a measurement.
{"property": "cleavage with guests", "host": "Al", "host_structure": "fcc", "plane": "(1 1 1)", "guest": "Si on Al sites", "coverage": "3.63 per nm², which is 1 in 4 of the plane's own cells", "series": ["The cleavage of fcc Al on (1 1 1), with guests on Al sites, 1 in 4 cells", "The cleavage of fcc Al on (1 1 1), with Si on Al sites"], "definition": "The guests lie in an ordered sheet at the cut. The work of separation is the energy to part the crystal at a cut, per unit area, and so is the sum of the two new faces' energies. The rigid one moves the two sides apart with no atom relaxed, and the traction is its slope with the opening. The relaxed work's change for each guest is the guest's energy on the new face less that in the crystal, which is the segregation energy in Rice and Wang's theory of embrittlement. A negative one weakens the crystal. The number of guests is fixed, as in a fast fracture, and every cell is neutral. The relaxed work takes them from their lowest form in the crystal to their lowest on a face, and the rigid one parts the crystal as it has relaxed around them. The rigid values are those of one cut. The cut one layer further along, or one that leaves the guests on the other half, can be weaker. Other defects of the same atoms in the crystal, such as an interstitial guest beside a vacancy, weren't searched, and may be lower. The z axis is the plane's normal, so a slab's upper face is (1 1 1).", "method": "r²SCAN in VASP 6.6.1 (a patched build), on 28 sites that are 16.1 Å thick, in a cell of 5.64 × 5.64 Å at 60°, with about 12.5 Å of vacuum once they're apart. The learned potential PET-MAD ranked the plane's cuts, of which r²SCAN's lowest was taken, and searched the clean faces for a reconstruction in this cell. It then relaxed the guest from the faces' outermost Al sites, and from each sort of Al site in the crystal, in 22 relaxations. r²SCAN relaxed the lowest forms, and every value and structure here is DFT's. In the crystal the plane's lattice and the cell's lean were held, and its height relaxed on the coarser mesh, so the traction at no opening isn't quite zero. The guest was given no moment of its own in its relaxations. Proposed forms in which a layer peels off, or a whole dense plane of a clean face slides onto other sites, were left out, since in a metastable crystal they begin another phase. The slab's middle, with 4 of its atoms, was held as in the crystal. The rest was relaxed on 48 k-points, and the energy is on 121 k-points, with Methfessel–Paxton smearing of 0.4 eV and, where its faces differ, a dipole correction. A relaxation had that only if the slab has a gap and its two vacuum levels differ by over 1 eV. The closed cell has the same points in the plane, and its cut was opened by lengthening its third vector, with fewer points along that as it opens, which can move the curve's tail by up to 3% of the work. All values are from plane waves to 600 eV and the PAW datasets Al and Si. Stresses were corrected for the basis's Pulay stress. The clean cells were run without spin. PBEsol, RPBE and r²SCAN+rVV10 repeated the key energies, and the traction at r²SCAN's peak, as single points on its structures, strained to their own lattices, but for r²SCAN+rVV10, which is on r²SCAN's. The other functionals had the starting moments of r²SCAN's magnetic states, and tried no others. Bader's charges are from critic2. Neighbours are listed out to 3.44 Å, or to 1.22 times the nearest one's distance if that is more, and gaps are those on the k-mesh. There is no spin–orbit coupling, zero-point motion or temperature.", "known_errors": "On the cases calculated so far, the main method missed its check against published measurements, most of them taken from abstracts or at second hand: against solutes' measured enthalpies of segregation to elements' surfaces, the sign was right in 63 of 69. The size was off by 85% (0.33 eV) at the median of 30, and typically 1.7 times the measured one, and the order was right in 87% of the pairs whose measurements differ by over 30%. In a few tests, a finer k-mesh, a thicker slab or single points in a second code, our DFT code, moved a guest's change in the relaxed work by about 0.01 eV, or under 1% of its cell's work. A harder search of 9 random cases moved none by over 0.01 eV. Those forms are included, but a face, or a guest on a site, may have a lower one too. The changes in the rigid work and the traction depend far more on the guest's form, and on how it lies to the cut: with N in AlN, two equally low forms give the first as 0.0 and −1.0 eV. ", "change_in_the_relaxed_work_eV_per_guest": {"r2SCAN": -0.17, "PBEsol": -0.08, "RPBE": -0.1, "r2SCAN+rVV10": -0.15}, "agreement_on_that_change": "The methods agree on the sign. They span 0.09 eV, or 72% of their mean size.", "change_in_the_relaxed_work_percent": {"r2SCAN": -5.1, "PBEsol": -2.3, "RPBE": -3.9, "r2SCAN+rVV10": -4.0}, "change_in_the_rigid_work_eV_per_guest": {"r2SCAN": -0.14, "PBEsol": -0.05, "RPBE": -0.08, "r2SCAN+rVV10": -0.12}, "change_in_the_peak_traction_percent": {"r2SCAN": -3.9, "PBEsol": -0.1, "RPBE": -0.8, "r2SCAN+rVV10": -3.6}, "agreement_on_the_traction's_change": "A method is within 1.5 percentage points of zero, so the sign is unsure. The methods span 3.8 percentage points, or 181% of their mean size.", "relaxed_work_of_separation_J_per_m2": {"with_guests": {"r2SCAN": 1.792, "PBEsol": 1.91, "RPBE": 1.456, "r2SCAN+rVV10": 2.12}, "clean": {"r2SCAN": 1.89, "PBEsol": 1.954, "RPBE": 1.514, "r2SCAN+rVV10": 2.2}}, "peak_traction_GPa": {"with_guests": {"r2SCAN": 13.1, "PBEsol": 12.1, "RPBE": 10.7, "r2SCAN+rVV10": 13.5}, "clean": {"r2SCAN": 13.6, "PBEsol": 12.1, "RPBE": 10.8, "r2SCAN+rVV10": 14.0}}, "cut": {"bonds_broken_in_the_cell": "12 Al–Al of 2.82 Å", "outermost_atoms": "4 Al on both faces", "gap_between_its_atomic_planes_ang": 2.3}, "perfect_crystal_r2SCAN": {"space_group": "Fm-3m (225)", "conventional_cell_to_which_the_indices_refer": {"a_ang": 3.988}, "atoms": [{"element": "Al", "neighbours_ang": "12 Al at 2.820", "bader_charge_e": 0.0}]}, "guest_in_the_crystal_r2SCAN": {"distance_from_the_cut's_middle_ang": 1.13, "neighbours_ang": "6 Al at 2.789, 6 Al at 2.820", "bader_charge_e": -1.67, "expansion_along_the_normal_on_the_coarser_mesh_ang": -0.08, "that_on_the_finer_mesh_estimated_from_its_remaining_stress_ang": -0.04, "starts_on_the_coarser_mesh": [{"start": "one of the search's", "ended": "as the one given"}], "structure": {"cell_ang": [[5.64, 0.0, 0.0], [2.82, 4.884, 0.0], [-2.82, -1.628, 16.036]], "atoms_ang": ["Al 1.410 0.814 1.129", "Al 2.821 1.629 3.422", "Al 4.230 2.442 5.723", "Al 5.640 3.256 8.022", "Al 7.050 4.070 10.335", "Al 8.466 4.888 12.621", "Al 2.826 3.253 1.123", "Al 4.230 4.070 3.422", "Al 5.640 4.885 5.722", "Al 7.050 5.699 8.022", "Al 8.461 6.512 10.323", "Al 9.870 7.320 12.621", "Al 11.280 8.141 14.890", "Al 4.230 0.820 1.123", "Al 5.639 1.629 3.422", "Al 7.050 2.442 5.722", "Al 8.460 3.256 8.022", "Al 9.870 4.071 10.323", "Al 11.275 4.888 12.621", "Al 12.690 5.699 14.890", "Al 5.635 3.253 1.123", "Al 7.050 4.070 3.410", "Al 8.460 4.885 5.722", "Al 9.870 5.699 8.022", "Al 11.279 6.512 10.323", "Al 12.690 7.327 12.616", "Al 14.100 8.141 14.890", "Si 9.870 5.699 14.890"]}}, "guest_on_a_face_r2SCAN": {"face": "upper", "height_over_the_host's_outermost_atom_ang": -0.16, "neighbours_ang": "3 Al at 2.715, 3 Al at 2.793, 3 Al at 2.856", "bader_charge_e": -1.59, "work_function_eV": {"upper_face": 4.11, "lower_face": 4.09}, "starts_on_the_coarser_mesh": [{"start": "one of the search's", "ended": "as the one given"}], "structure": {"cell_ang": [[5.64, 0.0, 0.0], [2.82, 4.884, 0.0], [0.0, 0.0, 26.3]], "atoms_ang": ["Al 1.407 0.812 6.208", "Al 2.817 1.625 8.534", "Al 4.227 2.440 10.835", "Al 5.637 3.254 13.158", "Al 7.047 4.068 15.458", "Al 8.454 4.874 17.777", "Al 2.817 3.254 6.209", "Al 4.227 4.069 8.534", "Al 5.637 4.882 10.838", "Al 7.047 5.696 13.158", "Al 8.459 6.508 15.473", "Al 9.862 7.331 17.777", "Al 11.264 8.110 20.102", "Al 4.227 0.811 6.209", "Al 5.638 1.626 8.534", "Al 7.048 2.440 10.838", "Al 8.458 3.254 13.158", "Al 9.869 4.070 15.473", "Al 11.286 4.883 17.777", "Al 12.719 5.698 20.102", "Al 5.638 3.254 6.209", "Al 7.047 4.068 8.535", "Al 8.458 4.883 10.838", "Al 9.868 5.696 13.158", "Al 11.275 6.510 15.473", "Al 12.688 7.324 17.761", "Al 14.080 8.165 20.102", "Si 9.868 5.696 19.944"]}}, "clean_slab_r2SCAN": {"work_function_eV": 4.08, "largest_move_from_the_crystal's_sites_ang": 0.04}, "rigid_opening_with_guests_r2SCAN": {"columns": ["opening_ang", "energy_J_per_m2", "traction_GPa"], "rows": ["0 | 0.0 | -0.45", "0.25 | 0.158 | 10.9", "0.45 | 0.406 | 13.1", "0.65 | 0.662 | 12.3", "0.9 | 0.937 | 9.79", "1.4 | 1.316 | 5.6", "2.2 | 1.612 | 2.39", "apart | 1.812 | –"]}, "rigid_opening_clean_r2SCAN": {"columns": ["opening_ang", "energy_J_per_m2", "traction_GPa"], "rows": ["0 | 0.0 | 0.33", "0.25 | 0.172 | 11.3", "0.45 | 0.427 | 13.6", "0.65 | 0.695 | 12.9", "0.9 | 0.986 | 10.3", "1.4 | 1.387 | 5.84", "2.2 | 1.692 | 2.41", "apart | 1.893 | –"]}, "run_times": ["r²SCAN relaxation of the crystal, in VASP (1 atoms): 97 s on 16 vCPUs (AMD EPYC).", "a search of cuts and their faces on the learned potential PET-MAD (7 atoms): 77 s on 16 vCPUs (AMD EPYC).", "r²SCAN relaxation of a slab, in VASP (7 atoms): 46 s on 16 vCPUs (AMD EPYC).", "r²SCAN relaxation of a slab, from a shake, in VASP (7 atoms): 198 s on 16 vCPUs (AMD EPYC).", "a search of faces in a wider cell on the learned potential PET-MAD (28 atoms): 206 s on 16 vCPUs (AMD EPYC).", "r²SCAN relaxation of a slab, in VASP, 2 runs (28 atoms): 111 to 607 s each on 32 vCPUs (AMD EPYC).", "r²SCAN relaxation of a slab, from a shake, in VASP (28 atoms): 769 s on 32 vCPUs (AMD EPYC).", "a search of a guest's sites on the learned potential PET-MAD (28 atoms): 93 s on 16 vCPUs (AMD EPYC).", "r²SCAN single point of the closed cell, in VASP, 3 runs (28 atoms): 97 to 369 s each on 32 vCPUs (AMD EPYC, Intel Xeon).", "r²SCAN single point of a slab, in VASP, 4 runs (28 atoms): 150 to 339 s each on 32 vCPUs (AMD EPYC).", "r²SCAN single point of a partly opened cut, in VASP, 12 runs (28 atoms): 168 to 345 s each on 32 vCPUs (AMD EPYC, Intel Xeon).", "PBEsol relaxation of the crystal, in VASP (1 atoms): 20 s on 16 vCPUs (AMD EPYC).", "PBEsol single point of the closed cell, in VASP, 2 runs (28 atoms): 122 to 165 s each on 32 vCPUs (AMD EPYC).", "PBEsol single point of a slab, in VASP, 4 runs (28 atoms): 73 to 97 s each on 32 vCPUs (AMD EPYC, Intel Xeon).", "PBEsol single point of a partly opened cut, in VASP, 2 runs (28 atoms): 82 to 100 s each on 32 vCPUs (AMD EPYC, Intel Xeon).", "RPBE relaxation of the crystal, in VASP (1 atoms): 23 s on 16 vCPUs (AMD EPYC).", "RPBE single point of the closed cell, in VASP, 2 runs (28 atoms): 101 to 117 s each on 32 vCPUs (AMD EPYC).", "RPBE single point of a slab, in VASP, 4 runs (28 atoms): 60 to 194 s each on 32 vCPUs (AMD EPYC).", "RPBE single point of a partly opened cut, in VASP, 2 runs (28 atoms): 109 to 137 s each on 32 vCPUs (AMD EPYC).", "r²SCAN+rVV10 single point of the closed cell, in VASP, 2 runs (28 atoms): 144 to 284 s each on 32 vCPUs (AMD EPYC, Intel Xeon).", "r²SCAN+rVV10 single point of a slab, in VASP, 4 runs (28 atoms): 183 to 337 s each on 32 vCPUs (AMD EPYC).", "r²SCAN+rVV10 single point of a partly opened cut, in VASP, 2 runs (28 atoms): 367 to 382 s each on 32 vCPUs (AMD EPYC).", "r²SCAN relaxation of the crystal with its guest, in VASP (28 atoms): 152 s on 32 vCPUs (Intel Xeon)."]}